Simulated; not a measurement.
{"series": "Nb clusters on monolayer MoS₂", "what_changes": "the number of atoms", "about": "These values are gathered from the members' own records, and the series may have further members that aren't given here. A pair of members is compared in the methods that have both. The methods disagree on it if two put it in opposite orders, each by more than any stated margin, and it's otherwise too close to tell if one is within that margin. Signs are counted likewise. A percentage is null where the mean size is within the margin. Agreement between methods doesn't show that they're right.", "quantities": [{"quantity": "heaped less flat, for the whole cluster (positive if flat is lower), in eV", "methods_and_checks": ["Slab DFT in our DFT code, on the lowest flat and heaped clusters that a search with learned potentials and DFT found. Each semilocal method relaxed those, and any hybrid's or VASP's values are single points. A positive binding is a gain. One that breaks or much stretches a bond of the slab counts as reacted, and is used only where no other was found, or where most clusters react. A cluster is heaped if an atom sits on top of others, or stands over 1.2 Å above one and clearly further from the slab, so an upright one counts. Any other is called flat, and can be tilted, puckered or even three-dimensional. Either may be a saddle. This method missed our own marks against measurements. In r²SCAN+rVV10, dimers' binding on metals had a median error of 47% (0.09 eV; always guessing the measured median gives 34%), too strong in 6 of 14, with the right sign in 10 of 11 changes over 0.1 eV. Lone atoms' binding, nearly all on metals, had a median error of 26% (0.53 eV; always guessing the measured median gives 15%), too strong in 21 of 26, with the right sign in 48 of 62 changes over 0.1 eV. Whether the flat cluster of six is the lower gave the observed wetting in 50 of 59 pairs, and wrongly said 'wets' in 9 and 'does not wet' in 0, while guessing that metals alone are wetted gets 50. No nitride, silica or passivated face was among these. The search can miss a form's lowest cluster, and the slab, its mesh or a sheet's cell can be too small. A search of twice the effort from another seed, on 25 random pairs whose surface mostly stays intact, ended over 0.1 eV lower for 8 of 129 structures and as much higher for 1 (by at most 1.2 eV, or 11% of that one's binding against free atoms). It found 6 forms that the first hadn't, and missed 3. With a denser mesh (and a metal one layer thicker) or a wider sheet, the binding per atom of 12 clusters of four against free atoms moved by at most 0.09 eV (2%). Heaped less flat moved by at most 0.11 eV (10% of its mean size), but for one case whose new search missed the lowest heap, by 2.0 eV."], "members": [{"member": "2 atoms", "note": "Its own record lists doubts.", "r²SCAN+rVV10": 1.89, "rev-vdW-DF2": 1.82, "HSE06+D3(BJ)": 2.02}, {"member": "3 atoms", "note": "A reacted structure lies 2.4 eV lower in r²SCAN+rVV10. Its own record lists doubts.", "r²SCAN+rVV10": 2.0, "PBEsol": 2.04, "rev-vdW-DF2": 1.67}, {"member": "4 atoms", "note": "A reacted structure lies 4.5 eV lower in r²SCAN+rVV10. Its own record lists doubts.", "r²SCAN+rVV10": -0.81, "PBEsol": -0.75, "rev-vdW-DF2": -0.92, "HSE06+D3(BJ)": -0.73}, {"member": "5 atoms", "note": "A reacted structure lies 4.0 eV lower in r²SCAN+rVV10. Its own record lists doubts.", "r²SCAN+rVV10": -1.07, "PBEsol": -1.06, "rev-vdW-DF2": -1.34}, {"member": "6 atoms", "note": "Its own record lists doubts.", "r²SCAN+rVV10": -2.44, "PBEsol": -2.09, "rev-vdW-DF2": -2.44, "HSE06+D3(BJ)": -2.07}], "agreement": {"margin": 0.05, "all methods": {"on_each_member's_sign": {"agree": 5, "disagree": 0}, "on_each_pair's_order": {"agree": 9, "disagree": 1}}, "rev-vdW-DF2 against r²SCAN+rVV10": {"on_each_member's_sign": {"agree": 5, "disagree": 0}, "on_each_pair's_order": {"agree": 9, "disagree": 1}, "mean_difference": -0.156, "mean_absolute_difference_as_percent_of_the_mean_size": 9.5, "mean_absolute_difference_in_changes_between_members_as_percent_of_their_mean_size": 7.3}, "PBEsol against r²SCAN+rVV10": {"on_each_member's_sign": {"agree": 4, "disagree": 0}, "on_each_pair's_order": {"agree": 6, "disagree": 0}, "mean_difference": 0.115, "mean_absolute_difference_as_percent_of_the_mean_size": 7.3, "mean_absolute_difference_in_changes_between_members_as_percent_of_their_mean_size": 7.7}, "HSE06+D3(BJ) against r²SCAN+rVV10": {"on_each_member's_sign": {"agree": 3, "disagree": 0}, "on_each_pair's_order": {"agree": 3, "disagree": 0}, "mean_difference": 0.193, "mean_absolute_difference_as_percent_of_the_mean_size": 11.3, "mean_absolute_difference_in_changes_between_members_as_percent_of_their_mean_size": 6.7}}}, {"quantity": "binding of the last atom, against a lone adatom, in eV", "methods_and_checks": ["Slab DFT in our DFT code, on the lowest flat and heaped clusters that a search with learned potentials and DFT found. Each semilocal method relaxed those, and any hybrid's or VASP's values are single points. A positive binding is a gain. One that breaks or much stretches a bond of the slab counts as reacted, and is used only where no other was found, or where most clusters react. A cluster is heaped if an atom sits on top of others, or stands over 1.2 Å above one and clearly further from the slab, so an upright one counts. Any other is called flat, and can be tilted, puckered or even three-dimensional. Either may be a saddle. This method missed our own marks against measurements. In r²SCAN+rVV10, dimers' binding on metals had a median error of 47% (0.09 eV; always guessing the measured median gives 34%), too strong in 6 of 14, with the right sign in 10 of 11 changes over 0.1 eV. Lone atoms' binding, nearly all on metals, had a median error of 26% (0.53 eV; always guessing the measured median gives 15%), too strong in 21 of 26, with the right sign in 48 of 62 changes over 0.1 eV. Whether the flat cluster of six is the lower gave the observed wetting in 50 of 59 pairs, and wrongly said 'wets' in 9 and 'does not wet' in 0, while guessing that metals alone are wetted gets 50. No nitride, silica or passivated face was among these. The search can miss a form's lowest cluster, and the slab, its mesh or a sheet's cell can be too small. A search of twice the effort from another seed, on 25 random pairs whose surface mostly stays intact, ended over 0.1 eV lower for 8 of 129 structures and as much higher for 1 (by at most 1.2 eV, or 11% of that one's binding against free atoms). It found 6 forms that the first hadn't, and missed 3. With a denser mesh (and a metal one layer thicker) or a wider sheet, the binding per atom of 12 clusters of four against free atoms moved by at most 0.09 eV (2%). Heaped less flat moved by at most 0.11 eV (10% of its mean size), but for one case whose new search missed the lowest heap, by 2.0 eV."], "members": [{"member": "2 atoms", "note": "Its own record lists doubts.", "r²SCAN+rVV10": 1.8, "HSE06+D3(BJ)": 1.76}, {"member": "3 atoms", "note": "A reacted structure lies 2.4 eV lower in r²SCAN+rVV10. Its own record lists doubts.", "r²SCAN+rVV10": 2.73}, {"member": "4 atoms", "note": "A reacted structure lies 4.5 eV lower in r²SCAN+rVV10. Its own record lists doubts.", "r²SCAN+rVV10": 2.26}, {"member": "5 atoms", "note": "A reacted structure lies 4.0 eV lower in r²SCAN+rVV10. Its own record lists doubts.", "r²SCAN+rVV10": 2.34}, {"member": "6 atoms", "note": "Its own record lists doubts.", "r²SCAN+rVV10": 3.06}]}, {"quantity": "energy per atom over the bulk metal, in eV", "methods_and_checks": ["Slab DFT in our DFT code, on the lowest flat and heaped clusters that a search with learned potentials and DFT found. Each semilocal method relaxed those, and any hybrid's or VASP's values are single points. A positive binding is a gain. One that breaks or much stretches a bond of the slab counts as reacted, and is used only where no other was found, or where most clusters react. A cluster is heaped if an atom sits on top of others, or stands over 1.2 Å above one and clearly further from the slab, so an upright one counts. Any other is called flat, and can be tilted, puckered or even three-dimensional. Either may be a saddle. This method missed our own marks against measurements. In r²SCAN+rVV10, dimers' binding on metals had a median error of 47% (0.09 eV; always guessing the measured median gives 34%), too strong in 6 of 14, with the right sign in 10 of 11 changes over 0.1 eV. Lone atoms' binding, nearly all on metals, had a median error of 26% (0.53 eV; always guessing the measured median gives 15%), too strong in 21 of 26, with the right sign in 48 of 62 changes over 0.1 eV. Whether the flat cluster of six is the lower gave the observed wetting in 50 of 59 pairs, and wrongly said 'wets' in 9 and 'does not wet' in 0, while guessing that metals alone are wetted gets 50. No nitride, silica or passivated face was among these. The search can miss a form's lowest cluster, and the slab, its mesh or a sheet's cell can be too small. A search of twice the effort from another seed, on 25 random pairs whose surface mostly stays intact, ended over 0.1 eV lower for 8 of 129 structures and as much higher for 1 (by at most 1.2 eV, or 11% of that one's binding against free atoms). It found 6 forms that the first hadn't, and missed 3. With a denser mesh (and a metal one layer thicker) or a wider sheet, the binding per atom of 12 clusters of four against free atoms moved by at most 0.09 eV (2%). Heaped less flat moved by at most 0.11 eV (10% of its mean size), but for one case whose new search missed the lowest heap, by 2.0 eV."], "members": [{"member": "2 atoms", "note": "Its own record lists doubts.", "r²SCAN+rVV10": 3.23, "PBEsol": 3.2, "rev-vdW-DF2": 3.15}, {"member": "3 atoms", "note": "A reacted structure lies 2.4 eV lower in r²SCAN+rVV10. Its own record lists doubts.", "r²SCAN+rVV10": 2.62, "PBEsol": 2.61, "rev-vdW-DF2": 2.61}, {"member": "4 atoms", "note": "A reacted structure lies 4.5 eV lower in r²SCAN+rVV10. Its own record lists doubts.", "r²SCAN+rVV10": 2.43, "PBEsol": 2.43, "rev-vdW-DF2": 2.38}, {"member": "5 atoms", "note": "A reacted structure lies 4.0 eV lower in r²SCAN+rVV10. Its own record lists doubts.", "r²SCAN+rVV10": 2.3, "PBEsol": 2.28, "rev-vdW-DF2": 2.23}, {"member": "6 atoms", "note": "Its own record lists doubts.", "r²SCAN+rVV10": 2.1, "PBEsol": 2.07, "rev-vdW-DF2": 2.05}], "agreement": {"margin": 0.04, "all methods": {"on_each_member's_sign": {"agree": 5, "disagree": 0}, "on_each_pair's_order": {"agree": 10, "disagree": 0}}, "PBEsol against r²SCAN+rVV10": {"on_each_member's_sign": {"agree": 5, "disagree": 0}, "on_each_pair's_order": {"agree": 10, "disagree": 0}, "mean_difference": -0.018, "mean_absolute_difference_as_percent_of_the_mean_size": 0.7, "mean_absolute_difference_in_changes_between_members_as_percent_of_their_mean_size": 3.1}, "rev-vdW-DF2 against r²SCAN+rVV10": {"on_each_member's_sign": {"agree": 5, "disagree": 0}, "on_each_pair's_order": {"agree": 10, "disagree": 0}, "mean_difference": -0.052, "mean_absolute_difference_as_percent_of_the_mean_size": 2.1, "mean_absolute_difference_in_changes_between_members_as_percent_of_their_mean_size": 6.2}}}]}